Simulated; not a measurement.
{"series": "The coherent twin boundary on (1 1 1) in L1₀ TiAl, by biaxial strain", "what_changes": "the biaxial strain", "about": "These values are gathered from the members' own records, and the series may have further members that aren't given here. A pair of members is compared in the methods that have both. The methods disagree on it if two put it in opposite orders, each by more than any stated margin, and it's otherwise too close to tell if one is within that margin. Signs are counted likewise. A percentage is null where the mean size is within the margin. Agreement between methods doesn't show that they're right.", "quantities": [{"quantity": "the fault's energy, in mJ/m²", "methods_and_checks": [{"for": ["−2% of biaxial strain", "+2% of biaxial strain"], "about": "r²SCAN relaxed a member in the DFT code, with plane waves and PAW, and any other functional is a single point on that structure, scaled to its own volume but for HSE06 and TASK. The strain lies in the fault's plane, and the crystal is free along the normal. Boundaries of this sort haven't been checked against measurements. The effect of strain or of carriers hasn't been checked against measurements."}, {"for": ["none"], "about": "r²SCAN relaxed a member in the DFT code, with plane waves and PAW, and any other functional is a single point on that structure, scaled to its own volume but for HSE06 and TASK. Boundaries of this sort haven't been checked against measurements."}], "members": [{"member": "−2% of biaxial strain", "note": "For 1 of the structures r²SCAN's search found a state with moments on most atoms of an element, of up to 0.4 μB, and up to 0.6 meV an atom lower. The host isn't a magnet, so that was taken as the functional's error, and the state without spin is given.", "r2SCAN": 98.4, "PBEsol": 82.3, "RPBE": 84.3, "LDA": 83.3}, {"member": "none", "note": "For 2 of the structures r²SCAN's search found a state with moments on most atoms of an element, of up to 0.6 μB, and up to 1.9 meV an atom lower. The host isn't a magnet, so that was taken as the functional's error, and the state without spin is given.", "r2SCAN": 89.4, "PBEsol": 70.8, "RPBE": 75.3, "LDA": 70.3}, {"member": "+2% of biaxial strain", "note": "For 2 of the structures r²SCAN's search found a state with moments on most atoms of an element, of up to 0.6 μB, and up to 4.3 meV an atom lower. The host isn't a magnet, so that was taken as the functional's error, and the state without spin is given.", "r2SCAN": 77.4, "PBEsol": 56.6, "RPBE": 63.7, "LDA": 54.4}], "agreement": {"margin": 2.0, "all methods": {"on_each_member's_sign": {"agree": 3, "disagree": 0}, "on_each_pair's_order": {"agree": 3, "disagree": 0}}, "PBEsol against r2SCAN": {"on_each_member's_sign": {"agree": 3, "disagree": 0}, "on_each_pair's_order": {"agree": 3, "disagree": 0}, "mean_difference": -18.5, "mean_absolute_difference_as_percent_of_the_mean_size": 20.9, "mean_absolute_difference_in_changes_between_members_as_percent_of_their_mean_size": 22.4}, "RPBE against r2SCAN": {"on_each_member's_sign": {"agree": 3, "disagree": 0}, "on_each_pair's_order": {"agree": 3, "disagree": 0}, "mean_difference": -14.0, "mean_absolute_difference_as_percent_of_the_mean_size": 15.8, "mean_absolute_difference_in_changes_between_members_as_percent_of_their_mean_size": 1.9}, "LDA against r2SCAN": {"on_each_member's_sign": {"agree": 3, "disagree": 0}, "on_each_pair's_order": {"agree": 3, "disagree": 0}, "mean_difference": -19.1, "mean_absolute_difference_as_percent_of_the_mean_size": 21.6, "mean_absolute_difference_in_changes_between_members_as_percent_of_their_mean_size": 37.6}}}]}